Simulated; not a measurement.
{"series": "Diffusion of the Al vacancy along grain boundaries of IrAl (CsCl type)", "what_changes": "the boundary", "about": "These values are gathered from the members' own records, and the series may have further members that aren't given here. A pair of members is compared in the methods that have both. The methods disagree on it if two put it in opposite orders, each by more than any stated margin, and it's otherwise too close to tell if one is within that margin. Signs are counted likewise. A percentage is null where the mean size is within the margin. Agreement between methods doesn't show that they're right.", "quantities": [{"quantity": "migration barrier in the easiest direction, in eV", "methods_and_checks": ["r²SCAN forms and saddles in the DFT code, from a learned potential's search, with the other methods as single points on those structures, scaled to their own lattices. They're at 0 K, with one defect in a small periodic cell. Each migration barrier counts from the lowest state in its own cell, so a boundary that binds the mover can have a higher one than the crystal and still carry more. A migration barrier leaves out the cost of forming the defect. Antisites weren't sought beside a guest, while one of the host's own defects stands for any small group that was found with that atom less or more. Too few measurements could be compared to pass or fail our migration barriers in conducting compounds. The mean error of r²SCAN was 1.56 eV for 3 loosely measured activation energies of guests in films of TiN (205% of their size, with all of ours too high). Such measurements disagree widely, and a film may have open gaps between its grains."], "members": [{"member": "Σ3 (112)[1-10] symmetric tilt boundary", "r²SCAN": 2.05, "PBEsol": 2.03, "RPBE": 1.84}, {"member": "Σ5 (310)[001] symmetric tilt boundary", "r²SCAN": 1.02, "PBEsol": 1.01}, {"member": "Σ3 (111)[1-10] symmetric tilt boundary"}]}, {"quantity": "segregation energy of the lowest state, in eV (negative where it's bound)", "methods_and_checks": ["r²SCAN forms and saddles in the DFT code, from a learned potential's search, with the other methods as single points on those structures, scaled to their own lattices. They're at 0 K, with one defect in a small periodic cell. Each migration barrier counts from the lowest state in its own cell, so a boundary that binds the mover can have a higher one than the crystal and still carry more. A migration barrier leaves out the cost of forming the defect. Antisites weren't sought beside a guest, while one of the host's own defects stands for any small group that was found with that atom less or more. Too few measurements could be compared to pass or fail our migration barriers in conducting compounds. The mean error of r²SCAN was 1.56 eV for 3 loosely measured activation energies of guests in films of TiN (205% of their size, with all of ours too high). Such measurements disagree widely, and a film may have open gaps between its grains. "]}, {"quantity": "migration barrier in the easiest direction less the perfect crystal's, in eV", "methods_and_checks": ["r²SCAN forms and saddles in the DFT code, from a learned potential's search, with the other methods as single points on those structures, scaled to their own lattices. They're at 0 K, with one defect in a small periodic cell. Each migration barrier counts from the lowest state in its own cell, so a boundary that binds the mover can have a higher one than the crystal and still carry more. A migration barrier leaves out the cost of forming the defect. Antisites weren't sought beside a guest, while one of the host's own defects stands for any small group that was found with that atom less or more. Too few measurements could be compared to pass or fail our migration barriers in conducting compounds. The mean error of r²SCAN was 1.56 eV for 3 loosely measured activation energies of guests in films of TiN (205% of their size, with all of ours too high). Such measurements disagree widely, and a film may have open gaps between its grains."], "members": [{"member": "Σ3 (112)[1-10] symmetric tilt boundary", "PBEsol": -0.42, "RPBE": -0.38}, {"member": "Σ5 (310)[001] symmetric tilt boundary", "r²SCAN": -1.49, "PBEsol": -1.44, "RPBE": -1.3}, {"member": "Σ3 (111)[1-10] symmetric tilt boundary"}]}, {"quantity": "activation energy of that mover's dilute flux in the easiest direction less the perfect crystal's, in eV (with the segregation energy counted)", "methods_and_checks": ["r²SCAN forms and saddles in the DFT code, from a learned potential's search, with the other methods as single points on those structures, scaled to their own lattices. They're at 0 K, with one defect in a small periodic cell. Each migration barrier counts from the lowest state in its own cell, so a boundary that binds the mover can have a higher one than the crystal and still carry more. A migration barrier leaves out the cost of forming the defect. Antisites weren't sought beside a guest, while one of the host's own defects stands for any small group that was found with that atom less or more. Too few measurements could be compared to pass or fail our migration barriers in conducting compounds. The mean error of r²SCAN was 1.56 eV for 3 loosely measured activation energies of guests in films of TiN (205% of their size, with all of ours too high). Such measurements disagree widely, and a film may have open gaps between its grains. "], "members": [{"member": "Σ3 (112)[1-10] symmetric tilt boundary", "r²SCAN": -0.09, "PBEsol": -0.07, "RPBE": -0.01}, {"member": "Σ5 (310)[001] symmetric tilt boundary"}, {"member": "Σ3 (111)[1-10] symmetric tilt boundary", "r²SCAN": 0.24, "PBEsol": 0.23, "RPBE": 0.21}]}]}